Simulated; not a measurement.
{"property": "structure and energy of a dislocation's core", "host": "InP", "host_structure": "zinc-blende", "dislocation": "30° Shockley partial", "burgers_vector": "1/6⟨112⟩, 2.41 Å long", "line": "⟨110⟩", "glide_plane": "{111}", "form": "glide set, with its core atoms paired along the line", "series": "The 30° Shockley partial by host and by form, and the dislocations of InP.", "cell": "A periodic cell of 288 atoms, 8.4 Å long along the line, has two straight dislocations of opposite sign, joined by a ribbon of intrinsic stacking fault. Each lies 20 Å from the nearest other, and the cell was strained to cancel its mean stress, except along the line. The two cores are chemically unlike, and can carry opposite charges, which shifts each one's electrostatic potential.", "method": "Plane-wave PAW DFT, at 0 K, with no vibrations or spin–orbit coupling. Every run has a cutoff of 330 eV (the middle of its fade, and below the program's default for many elements) and Gaussian smearing of 0.01 eV. r²SCAN relaxed the structures, at its own lattice. The values in HSE06 and a dielectric-dependent r²SCAN hybrid (10.3% exact exchange, which is 1/ε∞ in r²SCAN) are single points on those. Each supercell's energy follows the DFT code's search for lower electronic states, magnetic ones included. Forces are under 0.005 eV/Å on a 1×1×2 k-mesh that is shifted by a quarter step. The final energies and bands are on Γ-centred meshes, of 1×1×6 in r²SCAN, and 1×1×4 in HSE06 and the dielectric-dependent r²SCAN hybrid.", "search": "Classical potentials, fitted to other crystals of this sort or to this one, relaxed 693 starts from elasticity, some after heating. DFT relaxed 3 of their low or well-known forms. The learned potential PET-MAD then relaxed 320 random leaps from the lowest, and DFT relaxed 1 of its other forms. Only neutral, stoichiometric cells of this period were tried.", "definition": "Energies are for each Å of one dislocation, as the mean of the two. The excess is over the same atoms in the perfect crystal, and depends on this cell. The core's energy is that less the array's anisotropic elastic energy and the fault's, such that a lone dipole of width d along x has 2 E_core + 2 K ln(d/b) + γd. So it depends on the choice of b as the core's radius. The excess volume is the cell's over the crystal's for the same atoms, at the crystal's length along the line. Forms are compared by the core's energy, with r²SCAN's elastic and fault energies in every method.", "known_errors": "This kind of calculation missed its check against measurements. Only 4 of 11 HSE06 level depths were within a factor of 1.5 (median error 61%), and those of partials in CdTe, ZnSe and GaN, which charge each other in these cells, were 680–850% too deep. r²SCAN matched 9 of 11 imaged forms, no better than guessing, missing AlN's edge and GaN's mixed core. Two spacings in CdTe were 1% and 11% too wide. Energies and bond lengths are unchecked. For the lowest forms of 12 partials and Lomer dislocations, a cell with 1.8 times the atoms changed the core's energy by 0.005 eV/Å (2%) on average, and the array's HSE06 gap by 0.05 eV (5%). Split and metallic cores can change several times as much. In 19 random cases, twice as many leaps from another seed found a lower form twice, by up to 0.015 eV/Å (4%), and once missed the first search's, by 0.07 eV/Å (12%). In 58 tests of r²SCAN, PBEsol and RPBE on small cells, these settings gave forces within 0.5% of those at 600 eV with the default cores.", "excess_energy_eV_per_ang": {"r²SCAN": 0.34, "HSE06": 0.344, "dielectric-dependent r²SCAN hybrid": 0.354}, "agreement": "They span 0.014 eV/Å, or 4% of their mean size.", "in_r²SCAN": {"core_energy_eV_per_ang": 0.143, "elastic_energy_eV_per_ang": 0.184, "prefactor_K_eV_per_ang": 0.104, "fault_energy_mJ_per_m2": 20, "excess_volume_ang3_per_ang": 1.3, "crystal": {"lattice_ang": {"a": 5.907}, "stiffness_GPa": {"C11": 98, "C12": 53, "C44": 46}}}, "forms": {"energy_over_r²SCAN's_lowest_form_eV_per_ang": {"glide set, with its core atoms paired along the line": {"r²SCAN": 0.0, "HSE06": 0.0, "dielectric-dependent r²SCAN hybrid": 0.0}, "glide set, unreconstructed": {"r²SCAN": 0.071, "HSE06": 0.076, "dielectric-dependent r²SCAN hybrid": 0.075}, "another bonding, which relaxed from the start 'shuffle set, without the glide set's core column'": {"r²SCAN": 0.323, "HSE06": 0.338, "dielectric-dependent r²SCAN hybrid": 0.337}}, "agreement": "No method puts another form more than 0.005 eV/Å below r²SCAN's lowest.", "caution": "Some of these results are doubtful; see the notes after them.", "notes_on_the_results": {"caution": ["The forms' two cores ended from 20 to 24 Å apart along x. The elastic term makes up for that only roughly: one 60° core of Si differed by 0.06 eV/Å (18%) between 17 and 21 Å."]}}, "Kohn_Sham_levels": {"about": "In eV above the perfect crystal's valence edge, as the potential at the atoms farthest from the cores places it, and at the mesh's k-points. They include the shifts from the array's strain and its fault. Where has_gap is false, bands overlap or are partly filled. bands has up to four filled and four empty ones that reach into the gap (in a magnetic cell each is one spin's), each as its lowest and highest level, its filling, and at its end nearest mid-gap its shares within 2.3 bonds of the In core and the P core (where an even spread gives 0.11).", "r²SCAN": {"crystal's_gap": 1.03, "highest_filled_level": 0.49, "lowest_empty_level": 1.0, "has_gap": true}, "HSE06": {"crystal's_gap": 1.36, "highest_filled_level": 0.55, "lowest_empty_level": 1.32, "has_gap": true, "bands": [[-0.19, 0.05, 1.0, 0.23, 0.04], [-0.19, 0.09, 1.0, 0.24, 0.05], [0.19, 0.55, 1.0, 0.94, 0.0]]}, "dielectric-dependent r²SCAN hybrid": {"crystal's_gap": 1.5, "highest_filled_level": 0.52, "lowest_empty_level": 1.46, "has_gap": true}}, "structure_in_r²SCAN": {"about": "z is along the line, and y normal to {111}. The atoms nearest to a core are given as element, x, y and z in Å from its middle, and Löwdin charge in e (less the cell's mean). Atoms count as bonded within 1.2 times the crystal's bond, and like ones that share no unlike neighbour within 1.22 times their covalent radii's sum and 1.4 bonds (1.5 if both lack a neighbour). A core is named after the element of most of its oddly bonded atoms.", "cell_ang": [[22.35, -20.47, 1.0], [21.17, 20.47, -0.93], [0.0, 0.0, 8.35]], "In core": {"period_ang": 8.35, "in_8.35_ang_of_line": {"rings_of_3_4_5_or_7_atoms": {"5": 3}, "atoms_without_their_four_usual_neighbours": {"In bonded to 1 In and 3 P": 2}}, "shortest_and_longest_bonds_ang": {"In–P": [2.51, 2.65], "In–In": [2.8, 2.8]}, "least_and_greatest_bond_angle_deg": [89, 128], "least_and_greatest_Voronoi_volume_percent_over_the_crystal's": [-4.1, 7.3], "electron's_potential_energy_around_it_over_the_far_atoms'_eV": 0.09, "atoms": ["In 0.05 0.80 2.26 0.14", "In 0.14 0.79 5.06 0.14", "P -1.99 -0.24 6.11 -0.31", "P 2.16 -0.26 1.21 -0.32", "P -2.19 -0.32 1.90 -0.31", "P 2.39 -0.33 5.41 -0.32", "P 0.11 3.24 5.79 -0.31", "P 0.07 3.27 1.62 -0.31", "In -1.77 -2.77 6.50 0.32", "In -3.28 0.59 8.14 0.31", "In -1.80 -2.81 2.32 0.31", "In -3.33 0.53 4.03 0.31", "In 1.96 -2.79 0.78 0.33", "In 2.00 -2.83 4.95 0.32", "In 3.46 0.59 7.53 0.32", "In 3.52 0.51 3.28 0.32", "P -0.46 -3.59 4.47 -0.31", "P -0.48 -3.60 0.29 -0.31", "In -1.09 4.04 7.88 0.31", "In -1.08 4.12 3.73 0.30", "P -3.42 3.11 3.89 -0.31", "P -3.46 3.14 8.05 -0.31", "In 2.47 4.02 1.45 0.31", "In 2.50 4.03 5.60 0.31", "P 3.64 3.10 3.50 -0.31", "P 3.64 3.15 7.69 -0.31"]}, "P core": {"period_ang": 8.35, "in_8.35_ang_of_line": {"rings_of_3_4_5_or_7_atoms": {"5": 3}, "atoms_without_their_four_usual_neighbours": {"P bonded to 3 In and 1 P": 2}}, "shortest_and_longest_bonds_ang": {"In–P": [2.51, 2.68], "P–P": [2.24, 2.24]}, "least_and_greatest_bond_angle_deg": [89, 127], "least_and_greatest_Voronoi_volume_percent_over_the_crystal's": [-5.0, 9.8], "electron's_potential_energy_around_it_over_the_far_atoms'_eV": -0.09, "atoms": ["P -0.21 -0.54 1.63 -0.15", "P -0.25 -0.53 7.74 -0.15", "In 1.92 0.50 6.56 0.32", "In 2.06 0.51 2.14 0.29", "In -2.36 0.52 2.80 0.32", "In -2.50 0.54 7.23 0.30", "In -0.22 -3.01 2.48 0.30", "In -0.26 -3.01 6.92 0.29", "P 3.03 -0.34 4.37 -0.30", "P 3.34 -0.39 0.14 -0.31", "P 1.65 2.98 5.93 -0.31", "P -3.45 -0.34 5.00 -0.31", "P 1.71 3.02 1.72 -0.31", "P -2.05 3.03 3.38 -0.32", "P -2.10 3.06 7.58 -0.32", "P 0.87 -3.67 4.69 -0.30", "P -3.79 -0.35 0.87 -0.31", "In 0.41 3.82 3.74 0.32", "In 0.37 3.84 7.94 0.32", "P 1.04 -3.96 0.50 -0.31", "In 3.29 -2.89 4.48 0.30", "In 3.36 -2.94 0.29 0.31", "P -2.63 -3.79 2.78 -0.31", "P -2.66 -3.81 7.00 -0.31", "In -3.75 -2.90 4.91 0.31", "In -3.84 -2.91 0.74 0.31"]}}, "run_times": ["r²SCAN relaxations of a clean dipole's atoms and cell, in the DFT code, 2 runs (288 atoms): 45 to 50 s each on one H200.", "r²SCAN single point of a clean dipole, with a search for lower electronic states, in the DFT code (288 atoms): 29 s on one H100.", "HSE06 single point of a clean dipole, with a search for lower electronic states, in the DFT code (288 atoms): 55 s on one H200.", "dielectric-dependent r²SCAN hybrid single point of a clean dipole, with a search for lower electronic states, in the DFT code (288 atoms): 60 s on one H200.", "r²SCAN relaxations of the stacking fault alone, in the DFT code (12 atoms): 93 s on 8 vCPUs (AMD EPYC).", "a search for other forms of the cores, with the learned potential PET-MAD, 2 runs (288 atoms): 535 to 786 s each on 16 vCPUs (AMD EPYC).", "r²SCAN single point of the perfect supercell, with a search for lower electronic states, in the DFT code (288 atoms): 24 s on one H200.", "HSE06 single point of the perfect supercell, with a search for lower electronic states, in the DFT code (288 atoms): 36 s on one H200.", "dielectric-dependent r²SCAN hybrid single point of the perfect supercell, with a search for lower electronic states, in the DFT code (288 atoms): 47 s on one H200."]}